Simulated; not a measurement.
{"formula": "Li3AcP2", "space_group": "P-3m1", "property": "effective masses", "method": {"name": "r²SCAN without spin–orbit coupling or phonons, as the bare bands' conductivity masses, averaged over each edge's carriers at 300 K", "program": "The DFT code and BoltzTraP2 26.3.1", "known_error": "In our tests against HSE06 with spin–orbit coupling, r²SCAN's mean masses were 8% off for the electrons of 12 semiconductors and 13% off for the holes of nine, which were mostly too light."}, "notes": ["A carrier's mass is the harmonic mean over directions.", "The distance to the next band is the least at one k-point, among the states within 0.1 eV of the edge.", "Spin–orbit coupling on its heavy atoms can change the masses markedly.", "Coordinates of k are in the reciprocal axes of the conventional cell."], "values": {"electron_mass_mₑ": 0.39, "electron_masses_by_direction_mₑ": {"in the ab plane": 0.34, "along c": 0.55}, "electron_density_of_states_mass_mₑ": 1.0, "effective_density_of_conduction_states_at_300_K_per_cm3": 2.5e+19, "conduction_bottom_at": "L", "distance_to_the_next_conduction_band_eV": 1.96, "hole_mass_mₑ": 0.56, "hole_masses_by_direction_mₑ": {"in the ab plane": 0.74, "along c": 0.37}, "hole_density_of_states_mass_mₑ": 2.4, "effective_density_of_valence_states_at_300_K_per_cm3": 9.3e+19, "valence_top_at": "near k = (0.06, 0.06, 0)", "distance_to_the_next_valence_band_eV": 0.0}, "structure": {"cell": {"a": 4.318, "c": 7.097}, "sites": [["Li", "1a", 0, 0, 0], ["Li", "2d", "1/3", "2/3", 0.1315], ["Ac", "1b", 0, 0, 0.5], ["P", "2d", "1/3", "2/3", 0.7691]], "relaxed_in": "r²SCAN", "starting_structure": "a guess, made by putting other elements into another crystal's structure, and relaxing or resizing it with learned potentials"}, "ground_state": {"method": "r²SCAN", "program": "dft", "energy_above_hull_meV_per_atom": 0, "magnetic_order": "none"}, "notes_on_the_results": {"notes": ["The remaining notes are on the crystal's structure and ground state.", "At its size, the gap in r²SCAN is typically 20 to 40% too narrow, by our tests, and can be under half the real one."]}, "run_times": {"this_property": ["r²SCAN single point with band energies, 7 runs (6 atoms, 108 k-points): from 4 s (bands at 1 k-point) to 14 s (bands at 320 k-points) on 4 vCPUs (AMD EPYC), summing to 63 s.", "BoltzTraP2, band interpolation and Boltzmann transport (6 atoms, 4 bands, 630 irreducible k-points): 53 s on 4 vCPUs (AMD EPYC).", "Together these used 7.7 vCPU-minutes."]}}